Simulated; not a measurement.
{"series": "Adsorption of the hydrides of Si, P, S and Cl on diamond(111), with one H on each top C atom, beyond DFT", "what_changes": "the element", "about": "These values are gathered from the members' own records, and the series may have further members that aren't given here. A pair of members is compared in the methods that have both. The methods disagree on it if two put it in opposite orders, each by more than any stated margin, and it's otherwise too close to tell if one is within that margin. Signs are counted likewise. A percentage is null where the mean size is within the margin. Agreement between methods doesn't show that they're right.", "quantities": [{"quantity": "adsorption energy, in eV", "methods_and_checks": ["Plane-wave PAW DFT, with one adsorbate in a periodic slab's cell. A learned potential proposed the poses, r²SCAN+rVV10 relaxed the best, and the other functionals took its lowest structure, which they relaxed again on metals and left as it was elsewhere, so another form may be lower in them. Each value is for the lowest structure found in which the adsorbate stays whole, counted from the clean slab and the free adsorbate, and is negative for binding. A member that reacted in every start, or in effect in its lowest structure, is missing. Reactions weren't searched for and no barrier was calculated, so a member with no remark on a lower product may be only metastable too. Members can also differ in their cell, as each one's coverage shows, and unlike surfaces in their slab's thickness and in how fully they're ended. The methods beyond DFT are single points on r²SCAN+rVV10's structures. The RPA takes the whole slab and PBEsol's orbitals, and rSE adds renormalised single excitations. A CCSD(T)-corrected value is RPA+rSE's on the slab, or failing that r²SCAN+rVV10's, plus CCSD(T)'s difference from it on a capped cluster."], "members": [{"member": "SiH4", "note": "1.1 per nm²; no bond to the surface; in r²SCAN+rVV10 its class is unchecked against measurements; in CCSD(T) its class is unchecked against measurements", "CCSD(T)-corrected": -0.15, "RPA+rSE": -0.15, "RPA": -0.11, "r²SCAN+rVV10": -0.17, "rev-vdW-DF2": -0.16, "RPBE-D3": -0.17, "HSE06-D3": -0.21, "ωB97M-V": -0.21}, {"member": "H2S", "note": "1.1 per nm²; no bond to the surface; in r²SCAN+rVV10 its class is unchecked against measurements; in CCSD(T) its class is unchecked against measurements", "CCSD(T)-corrected": -0.13, "RPA+rSE": -0.14, "RPA": -0.09, "r²SCAN+rVV10": -0.15, "rev-vdW-DF2": -0.14, "RPBE-D3": -0.15, "HSE06-D3": -0.18, "ωB97M-V": -0.17}, {"member": "HCl", "note": "1.1 per nm²; no bond to the surface; in r²SCAN+rVV10 its class is unchecked against measurements; in CCSD(T) its class is unchecked against measurements", "CCSD(T)-corrected": -0.11, "RPA+rSE": -0.12, "RPA": -0.07, "r²SCAN+rVV10": -0.14, "rev-vdW-DF2": -0.12, "RPBE-D3": -0.15, "HSE06-D3": -0.16, "ωB97M-V": -0.14}], "agreement": {"margin": 0.05, "all methods": {"on_each_member's_sign": {"agree": 3, "disagree": 0}, "on_each_pair's_order": {"agree": 0, "disagree": 0, "too_close_to_tell": 3}}, "RPA+rSE against CCSD(T)-corrected": {"on_each_member's_sign": {"agree": 3, "disagree": 0}, "on_each_pair's_order": {"agree": 0, "disagree": 0, "too_close_to_tell": 3}, "mean_difference": -0.00667, "mean_absolute_difference_as_percent_of_the_mean_size": 5.1, "mean_absolute_difference_in_changes_between_members_as_percent_of_their_mean_size": null}, "RPA against CCSD(T)-corrected": {"on_each_member's_sign": {"agree": 3, "disagree": 0}, "on_each_pair's_order": {"agree": 0, "disagree": 0, "too_close_to_tell": 3}, "mean_difference": 0.04, "mean_absolute_difference_as_percent_of_the_mean_size": 30.8, "mean_absolute_difference_in_changes_between_members_as_percent_of_their_mean_size": null}, "r²SCAN+rVV10 against CCSD(T)-corrected": {"on_each_member's_sign": {"agree": 3, "disagree": 0}, "on_each_pair's_order": {"agree": 0, "disagree": 0, "too_close_to_tell": 3}, "mean_difference": -0.0233, "mean_absolute_difference_as_percent_of_the_mean_size": 17.9, "mean_absolute_difference_in_changes_between_members_as_percent_of_their_mean_size": null}, "rev-vdW-DF2 against CCSD(T)-corrected": {"on_each_member's_sign": {"agree": 3, "disagree": 0}, "on_each_pair's_order": {"agree": 0, "disagree": 0, "too_close_to_tell": 3}, "mean_difference": -0.01, "mean_absolute_difference_as_percent_of_the_mean_size": 7.7, "mean_absolute_difference_in_changes_between_members_as_percent_of_their_mean_size": null}, "RPBE-D3 against CCSD(T)-corrected": {"on_each_member's_sign": {"agree": 3, "disagree": 0}, "on_each_pair's_order": {"agree": 0, "disagree": 0, "too_close_to_tell": 3}, "mean_difference": -0.0267, "mean_absolute_difference_as_percent_of_the_mean_size": 20.5, "mean_absolute_difference_in_changes_between_members_as_percent_of_their_mean_size": null}, "HSE06-D3 against CCSD(T)-corrected": {"on_each_member's_sign": {"agree": 3, "disagree": 0}, "on_each_pair's_order": {"agree": 0, "disagree": 0, "too_close_to_tell": 3}, "mean_difference": -0.0533, "mean_absolute_difference_as_percent_of_the_mean_size": 41.0, "mean_absolute_difference_in_changes_between_members_as_percent_of_their_mean_size": null}, "ωB97M-V against CCSD(T)-corrected": {"on_each_member's_sign": {"agree": 3, "disagree": 0}, "on_each_pair's_order": {"agree": 0, "disagree": 0, "too_close_to_tell": 3}, "mean_difference": -0.0433, "mean_absolute_difference_as_percent_of_the_mean_size": 33.3, "mean_absolute_difference_in_changes_between_members_as_percent_of_their_mean_size": null}}}]}